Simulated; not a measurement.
{"formula": "Na2Se·5H2O", "space_group": "Cmcm", "property": "orbital make-up of the electronic states", "method": {"name": "r²SCAN+rVV10, with Löwdin's projections of the states", "program": "our DFT code", "known_error": "In our tests on 61 crystals, our DFT code and VASP agreed within 0.05 eV on a centre and 1 point on a share nine times in ten, but another choice of orbitals often changes a share by 10 to 60% of itself, and typically moves a centre by 0.1 eV, or by 0.3 for an early metal's d and 0.7 for a metal's p."}, "notes": ["Our DFT code projects the states on free atoms' orbitals, made orthogonal by Löwdin's method, and our own script averages over energy, so counts and shares are approximate.", "A shell's centre is the mean energy of the middle 80% of its filled states, over all its element's atoms, and its marks are the means around their 10% and 90% points. Its count includes its share of the bonds, so a formally empty shell has one too.", "What a shell has below the lowest energy that is counted, as in the 2s bands of N, O and F, is left out, so its count can be short.", "Energies are from the valence-band top, and states are counted down to −12 eV. A shell may have gaps between its marks, so its centre is a mean and needn't be a level. Weight in a distant band can pull a mark far out, and the centre too.", "The shares of the highest filled and the lowest empty state are means over any states that are degenerate with them. Those within 0.3 eV can differ, since a flatter band nearby can outweigh that state.", "These states are calculated without spin–orbit coupling, which would split Se 4p.", "The remaining notes are on the crystal's structure and ground state.", "The gap in r²SCAN+rVV10 is typically 20 to 30% too narrow, by our tests."], "caution": "Some of these results are doubtful; see the notes after them.", "values": {"filled_shells": {"O 2p": {"electrons_per_atom": 5.0, "centre_eV": -4.76, "lower_mark_eV": -8.3, "upper_mark_eV": -2.4}, "H 1s": {"electrons_per_atom": 0.4, "centre_eV": -7.57, "lower_mark_eV": -9.3, "upper_mark_eV": -3.2}, "Se 4p": {"electrons_per_atom": 5.1, "centre_eV": -0.26, "lower_mark_eV": -1.0, "upper_mark_eV": -0.1}}, "shares_within_0.3_eV_of_the_valence_band_top_percent": {"Se 4p": 83, "O 2p": 10, "H 1s": 4, "the rest": 2}, "shares_within_0.3_eV_of_the_conduction_band_bottom_percent": {"H 1s": 30, "O 2p": 3, "Se 4p": 2, "the rest": 65}, "shares_of_the_highest_filled_state_percent": {"Se 4p": 86, "O 2p": 9, "H 1s": 3, "the rest": 2}, "shares_of_the_lowest_empty_state_percent": {"H 1s": 29, "O 2p": 2, "the rest": 69}}, "structure": {"cell": {"a": 6.469, "b": 12.67, "c": 8.767}, "sites": [["Na", "4a", 0, 0, 0], ["Na", "4c", 0, 0.4499, 0.25], ["O", "4c", 0, 0.0853, 0.25], ["O", "16h", 0.2419, 0.3805, 0.0754], ["H", "8g", 0.1216, 0.1311, 0.25], ["H", "16h", 0.1751, 0.355, 0.5182], ["H", "16h", 0.1877, 0.181, 0.62], ["Se", "4c", 0, 0.6844, 0.25]], "relaxed_in": "r²SCAN+rVV10", "starting_structure": "a guess, made by putting other elements into another crystal's structure, and relaxing or resizing it with learned potentials"}, "ground_state": {"method": "r²SCAN+rVV10", "program": "our DFT code", "energy_above_hull_meV_per_atom": 0, "magnetic_order": "none"}, "notes_on_the_results": {"notes": ["The rest of the states lies in shells that aren't named, such as most elements' outer s, or in no orbital, as between the atoms. At the conduction-band bottom it is so large that the named shells are a poor description. Most metals' empty p shells aren't projected on, so their neighbours' counts and shares take in part of that weight."]}, "run_times": {"this_property": ["Our DFT code, r²SCAN+rVV10 single point with density of states (36 atoms, 75 k-points, 700-point k-mesh for the density of states): 19 s on 16 vCPUs (AMD EPYC)."]}}